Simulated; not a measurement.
{"formula": "Y3Ir5B2", "space_group": "P4/mbm", "property": "Bader charges", "method": {"name": "r²SCAN, with Bader's analysis of the density", "program": "our DFT code", "known_error": "In our tests on over 100 crystals, our DFT code's and VASP's mean charges of an element differed by 0.01 e in the median, and by about 0.3 e at most, in perchlorates, where our DFT code's match a calculation with all the electrons."}, "notes": ["Sites are numbered by element in the order of the structure's list, and are given only where an element's atoms differ by 0.05 e or more.", "A Bader charge is not an oxidation state: in a salt it's usually smaller, and in an alloy it also counts how the atoms share the space.", "Our own script averages the atoms' charges, and gives any maximum of the density on a bond between two like atoms of a non-metal or metalloid to those atoms.", "Electrons between the atoms, as in an electride, count as an atom's unless the density has a maximum there.", "The values leave out spin–orbit coupling."], "structure": {"cell": {"a": 9.932, "c": 3.196}, "sites": [["Y", "2a", 0, 0, 0], ["Y", "4g", 0.1773, 0.6773, 0], ["Ir", "2c", 0, 0.5, 0.5], ["Ir", "8j", 0.0697, 0.2334, 0.5], ["B", "4g", 0.3817, 0.8817, 0]], "relaxed_in": "r²SCAN", "starting_structure": "a guess, made by putting other elements into a known structure and scaling its cell"}, "values": {"mean_charges_e": {"Y": 1.72, "Ir": -1.06, "B": 0.08}, "charges_of_unlike_sites_e": {"Y1": 1.64, "Y2": 1.77, "Ir1": -0.66, "Ir2": -1.17}, "mean_basin_volumes_Å3": {"Y": 13.2, "Ir": 20.8, "B": 7.1}}, "ground_state": {"method": "r²SCAN", "program": "our DFT code", "energy_above_hull_meV_per_atom": 62, "magnetic_order": "none"}, "run_times": {"this_property": ["Our DFT code, r²SCAN single point with Bader charges (20 atoms, 288 k-points): 26 s on 16 vCPUs (Intel Xeon)."]}}